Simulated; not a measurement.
{"formula": "SnV3S6", "space_group": "P6_3/mcm", "property": "magnetic ordering temperature, exchange couplings and magnons", "method": {"name": "r²SCAN linear response, with a classical Monte Carlo", "program": "The DFT code and UppASD 6.0.2", "known_error": "On insulators it came within a fifth of the measured ordering temperature for 10 of 16 in our first test, but within a quarter for only 3 of 11 in a second, where it gave 0.5 to 5 times the measured one."}, "notes": ["These values belong to the calculated collinear order, which may well not be the real one, and another order would have others.", "The spins are turned slightly, with all the electrons free to relax, and the energy is mapped on E = −Σ J e·e over pairs of unit vectors, so a positive J favours parallel spins.", "The response is on a k-mesh of 54 points, with 412 empty bands and a smearing of 0.05 eV.", "The model leaves out anisotropy, which can hold a collinear order against a small gain.", "The Curie–Weiss temperature is much rougher than an ordering temperature, and can have the wrong sign where couplings compete.", "A coupling's neighbours are the number of such pairs that an atom of its first site has, on average.", "An element's sites are numbered as they come in the structure.", "The values leave out spin–orbit coupling.", "The remaining notes are on the crystal's structure and ground state.", "r²SCAN can choose the wrong magnetic order, or give one to a crystal that really has none."], "caution": "Some of these results are doubtful; see the notes after them.", "values": {"neel_temperature_K": null, "mean_field_temperature_K": null, "curie_weiss_temperature_K": -724, "model_keeps_the_order": false, "magnon_bandwidth_meV": null, "mean_spins_with_what_they_induce_μB": {"V1": 0.52, "V2": 0.94}, "chief_couplings": [{"pair": "V1–V2", "distance_Å": 3.26, "neighbours": 2, "spins": "opposed", "J_meV": -33.1}, {"pair": "V1–V2", "distance_Å": 3.26, "neighbours": 2, "spins": "parallel", "J_meV": -18.8}, {"pair": "V1–V2", "distance_Å": 3.26, "neighbours": 2, "spins": "parallel", "J_meV": 5.4}, {"pair": "V1–V2", "distance_Å": 7.87, "neighbours": 8, "spins": "half opposed", "J_meV": -0.25}, {"pair": "V1–V2", "distance_Å": 7.87, "neighbours": 4, "spins": "opposed", "J_meV": 0.11}, {"pair": "V2–V2", "distance_Å": 3.26, "neighbours": 2, "spins": "opposed", "J_meV": -64.9}, {"pair": "V2–V2", "distance_Å": 3.26, "neighbours": 1, "spins": "parallel", "J_meV": 19.5}, {"pair": "V2–V2", "distance_Å": 5.64, "neighbours": 6, "spins": "67% opposed", "J_meV": -6.7}, {"pair": "V2–V2", "distance_Å": 6.51, "neighbours": 1, "spins": "parallel", "J_meV": -3.4}, {"pair": "V2–V2", "distance_Å": 6.51, "neighbours": 2, "spins": "parallel", "J_meV": 1.0}, {"pair": "V1–V1", "distance_Å": 5.64, "neighbours": 4, "spins": "opposed", "J_meV": -4.9}, {"pair": "V1–V1", "distance_Å": 5.64, "neighbours": 2, "spins": "parallel", "J_meV": -3.2}]}, "structure": {"cell": {"a": 5.64, "c": 14.331}, "sites": [["Sn", "2b", 0, 0, 0], ["V", "2a", 0, 0, 0.25], ["V", "4c", "1/3", "2/3", 0.25], ["S", "12k", 0.3325, 0, 0.1485]], "relaxed_in": "r²SCAN", "starting_structure": "a guess, made by putting other elements into another crystal's structure, and relaxing or resizing it with learned potentials"}, "ground_state": {"method": "r²SCAN", "program": "dft", "energy_above_hull_meV_per_atom": 75, "magnetic_order": "antiferromagnetic"}, "notes_on_the_results": {"notes": ["With all its spins parallel, the crystal lies 27 meV per spin above this order in r²SCAN, which is far less than in the model. So its spins don't follow the model, and none of these values can be relied on.", "In this calculation it has a gap of only 0.09 eV. That is judged on a k-mesh, between whose points so narrow a gap may close.", "All of one atom's couplings add up to: V1 +53.2, V2 +181 meV. In such a sum each counts as positive where it favours this order. The model fades them out between 7 and 14 Å, and each sum is of the faded ones, though the chief couplings are given whole. Pairs that the crystal's symmetry relates have different couplings in this order, which no Heisenberg model on a rigid lattice would give. One cause may be that the order strains the cell, so that the pairs' lengths differ from those listed by up to 0.05 Å. The couplings are therefore averaged for all but the magnons, and then add up to: V1 −20.3, V2 +35.7 meV. In the model, parallel spins lie 99 meV per spin above this order, with the structure held.", "Cooled in UppASD, the model ends in a spiral or canted state, 21 meV per spin below this order. That gain is 71.5% of the cooled state's energy. In that state the V2–V2 pairs at 3.26 Å that are parallel in this order have a mean cosine of −1.00, and the V1–V2 pairs at 3.26 Å that are parallel in this order have a mean cosine of 0.00.", "In a classical Monte Carlo (UppASD) the cooled state orders at 51 K, against 292 K in mean field. Since that state isn't the collinear order that was calculated, neither of its temperatures is given as a value. Couplings from small turns may not hold so far from the calculated order, so they suggest only that turning some spins would lower it. In one direction its order has next to no stiffness, since its layers or chains are hardly coupled or since couplings cancel, and a lone layer or chain of such spins never quite orders. So the Monte Carlo's figure is only an estimate: the temperature at which the order spreads across the finite sample that was simulated, or across one of its layers. Whether and where the real crystal orders would depend on its anisotropy and on quantum fluctuations, which are left out.", "With the same couplings, quantum spins that all had one S would have mean-field and Curie–Weiss temperatures (S + 1)/S times as large as these classical ones. But the model's moments differ in size, and if the real spins do too, no such factor holds.", "The remaining notes are on the crystal's structure and ground state.", "In its magnetic order, a distortion shifts atoms by up to 0.02 Å, which is averaged out in the structure that is given.", "Calculated moments can open a gap as narrow as this crystal's in one that is really a metal, as r²SCAN's do in TaSe₂, though a real gap may also be wider."]}, "run_times": {"this_property": ["r²SCAN single point (40 atoms, 24 k-points, spin-polarised, light settings): 12 s on 16 vCPUs (AMD EPYC).", "r²SCAN single point with exchange couplings (40 atoms, 54 k-points, spin-polarised): 30 min on 32 vCPUs (AMD EPYC).", "UppASD, classical Heisenberg Monte Carlo temperature scan with the model's ground state and spin waves (12 spins and 1,020 couplings per cell, supercells of some thousands of spins): 1.7 min on 16 vCPUs (AMD EPYC).", "Together these used 17 vCPU-hours."]}}